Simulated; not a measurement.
{"material": "Pm-3n Nb₃Sn(110) on F-43m GaP(110)", "family": "metals on semiconductors and insulators", "design": {"substrate": "GaP", "film": "Nb3Sn", "fit": 1}, "method": "One abrupt interface between two stoichiometric slabs in vacuum, at 0 K, with the film strained to the substrate. Indices are on the axes of each space group's standard setting. Each crystal was relaxed beforehand in r²SCAN+rVV10 in VASP. The learned potential PET-MAD ranked its faces and endings, and with D3 chose the arrangement, and but for magnetic metals and some other magnets set the film's thinning and inner displacements and each slab's far face, which DFT holds as they are. r²SCAN+rVV10 in our DFT code (PAW, 480 eV, dipole correction) relaxed up to 6 Å on each side of the interface, and the same atoms of each slab alone, for up to three pairs of endings. The values are those of the pair with the highest work of separation less the cost of its two cuts, which is the potential's less what the bare slabs gain in DFT. Band edges are those of the unstrained bulk crystals in HSE06, plus any spin–orbit shift from r²SCAN in VASP, lined up by the atoms' potentials in each slab's middle, and followed to the interface along any field there.", "check_against_measurements": {"summary": "The barriers were compared with published measurements on 249 pairs, whatever face was measured and with a pair's two barriers related by its measured gap, and were 0.45 eV off for electrons and 0.53 for holes (root mean square), with the largest misses on wide gaps. Their differences between two substrates under one metal beat predicting none, though for electrons only narrowly without the gaps of over 5 eV, but those between two metals on one substrate didn't: they were 0.44 eV off against 0.38, though 70% of those measured at 0.2 eV or more had the right sign. The works were compared with those of 62 pairs, mostly from liquid drops on ceramics or glass and then raised by 28% (the median by which the solid metals' calculated surface energies exceed their liquids' measured surface tensions), and were 0.76 J/m² too high on average, most of all on nitrides, SiC and diamond, and their differences were worse than predicting none (1.04 against 0.54 J/m²). The dipole is unchecked. Where two metals' barriers were calculated to differ by 0.65 eV or more, the measured difference was typically a third of that, so a ranking of metals is the calculation's, and may not hold in real contacts. The 25 electron barriers that were calculated at 0.6 eV or less, with 1.5 eV or more for holes, were 0.5 eV too low on average. About a fifth of the library was added after this comparison: most of its magnets, ordered alloys and semimetals, every crystal of over 24 atoms, and those with Pr, Nd or a noble gas. Eleven electron barriers with those metals, seven of them Cr's, were then 0.77 eV off, or 0.43 without Cr on BN, which was 2.2 eV too low. Three more were stopped unfinished.", "properties": {"electron barrier": {"bar": "missed, with an error in a change of substrate of 0.63 eV, against a bar of 0.40 and 1.31 for predicting no change", "least_change_taken_as_resolved": "0.65 eV"}, "hole barrier": {"bar": "missed, with an error in a change of substrate of 0.80 eV, against a bar of 0.40 and 1.71 for predicting no change", "least_change_taken_as_resolved": "0.8 eV"}}, "failed": {"a barrier's change between two metals on one substrate": "an error of 0.44 eV, against a bar of 0.40 and 0.38 for predicting no change", "work of separation": "an error in a change of 1.04 J/m², against a bar of 0.45 and 0.54 for predicting no change"}}, "known_limit": "Against measurements of liquid metals on crystals with a gap, this method's works of separation did worse than predicting no change. They are those of ideal, clean faces, and can be many times the measured ones, above all on diamond, SiC and nitrides. Our DFT code often warns that a k-mesh, which is shifted off Γ, lacks the crystal's symmetry. For 107 bulk crystals with that warning, the HSE06 gaps were within 0.1 eV of VASP's. Its effect on the slabs is untested.", "warnings": ["Nothing tests how far the two crystals would react in time, or whether this interface could be grown. Other faces, endings or oxygen contents can give very different values."], "caution": "Some of these results are doubtful; see the notes after them.", "substrate": {"formula": "GaP", "space_group": "F-43m", "lattice_lengths_A": [5.434, 5.434, 5.434], "face": "(110)", "cells_in_the_ending": 1, "outer_planes_before_relaxing": "GaP, GaP at 1.9 Å", "on_the_relaxed_bare_face": "each element's outermost atom lies at a depth of 0.0 Å for P and 0.6 Å for Ga", "hse06_gap_eV": 2.21, "r2scan_rvv10_gap_without_spin_orbit_coupling_eV": 1.79, "spin_orbit_coupling_included": true, "bare_ionisation_energy_eV": 5.75, "bare_electron_affinity_eV": 3.53}, "film": {"formula": "Nb3Sn", "space_group": "Pm-3n", "lattice_lengths_A": [5.291, 5.291, 5.291], "face": "(110)", "cells_in_the_ending": 1, "outer_planes_before_relaxing": "Nb₂, Nb₂ at 0.9 Å, Nb₂ at 1.9 Å, Sn₂ at 2.8 Å", "on_the_relaxed_bare_face": "each element's outermost atom lies at a depth of 0.0 Å for Nb and 2.7 Å for Sn", "note": "The lattice lengths are the unstrained crystal's, and the bare levels the strained film's.", "bare_work_function_eV": 3.64}, "fit": "1 cell of Nb₃Sn(110) on 2 of GaP(110), with [001] along [001], in 41.8 Å² and 72 atoms; the film is strained by +2.7% and +2.7% in the plane and −2.4% along its normal", "values": {"electron_barrier_eV": 1.35, "hole_barrier_eV": 0.86, "work_of_separation_J_per_m2": 3.85, "shortest_distance_across_A": 2.42, "interface_dipole_eV": -1.24}, "standard_errors": {}, "definitions": {"electron_barrier_eV": "The substrate's conduction edge less the Fermi level.", "hole_barrier_eV": "The Fermi level less the substrate's valence edge.", "work_of_separation_J_per_m2": "The energy to part the interface into two relaxed slabs, with the film still strained.", "shortest_distance_across_A": "The shortest distance between an atom of the substrate and one of the film.", "interface_dipole_eV": "How far joining raises the film's levels against the substrate's, from where a common vacuum level puts them."}, "search": ["the learned potential PET-MAD, with D3's dispersion, relaxed 30 placings of 3 pairs of endings, and has a work of separation of 3.92 J/m² for this one", "GaP ends, before relaxing and in one cell of its face, in GaP, GaP at 1.9 Å", "Nb₃Sn ends, before relaxing and in one cell of its face, in Nb₂, Nb₂ at 0.9 Å, Nb₂ at 1.9 Å, Sn₂ at 2.8 Å"], "other_endings": ["in the same DFT with Nb₃Sn ending in Sn, Nb₂ at 0.9 Å, Nb₂ at 1.9 Å, Nb₂ at 2.8 Å (the cut goes through a plane of Sn₂, and leaves it partly filled, with Sn), which ranks 1.31 J/m² behind: electron barrier 1.29 eV, hole barrier 0.92 eV, dipole −0.32 eV and work of separation 2.56 J/m², with a bare work function of 4.50 eV for Nb₃Sn and Nb–P nearest across (its joined cell's furthest atom, of Ga, moved 1.22 Å; less sure, for a rearranged joined cell)"], "bonding": "shortest distance across 2.42 Å (Nb–P, the film's atom first); contacts within 1.17 times their covalent radii and 0.7 Å of both atoms' shortest: Nb–P 23.9 per nm² at 2.42–2.79 Å, Nb–Ga 23.9 per nm² at 2.61–3.06 Å", "structure": {"cell_A": [[0.0, 5.434, 0.0], [-7.685, 0.0, 0.0], [0.0, 0.0, 46.08]], "symbols": "Ga P Ga P Ga P Ga P Ga P Ga P Ga P Ga P Ga P Ga P Ga P Ga P Ga P Ga P Ga P Ga P Ga P Ga P Ga P Ga P Sn Sn Nb Nb Nb Nb Nb Nb Sn Sn Nb Nb Nb Nb Nb Nb Sn Sn Nb Nb Nb Nb Nb Nb Sn Sn Nb Nb Nb Nb Nb Nb", "substrate_atoms": 40, "positions_from_the_learned_potential_A": [[-1.93, 2.34, 7.58], [-3.85, 1.2, 6.98], [-3.84, 0.0, 9.03], [-1.92, 4.08, 9.11], [-1.92, 2.7, 11.04], [-3.84, 1.34, 11.0], [-3.84, 0.0, 12.94], [-1.92, 4.08, 12.94], [-1.92, 2.72, 14.86], [-3.84, 1.36, 14.86], [-3.84, 0.0, 16.78], [-1.92, 4.08, 16.78], [-1.92, 2.72, 18.7], [-3.84, 1.36, 18.7], [-3.77, 0.04, 20.66], [-1.96, 3.99, 20.73], [-1.84, 2.87, 22.94], [-3.89, 1.41, 22.62], [-5.77, 0.66, 23.94], [-3.9, 3.81, 25.2], [-5.77, 2.34, 7.58], [-0.01, 1.2, 6.98], [-0.0, 0.0, 9.03], [-5.77, 4.08, 9.11], [-5.76, 2.7, 11.04], [-0.0, 1.34, 11.0], [0.0, 0.0, 12.94], [-5.76, 4.08, 12.94], [-5.76, 2.72, 14.86], [0.0, 1.36, 14.86], [0.0, 0.0, 16.78], [-5.76, 4.08, 16.78], [-5.76, 2.72, 18.7], [0.0, 1.36, 18.7], [-0.07, 5.35, 20.55], [-5.74, 4.19, 20.49], [-5.82, 2.87, 22.33], [-7.63, 1.3, 22.4], [-0.6, 1.0, 24.78], [-6.77, 3.82, 24.3], [-4.16, 3.77, 39.1], [-0.23, 1.06, 39.1], [-5.0, 1.05, 38.23], [-7.06, 3.78, 38.23], [-2.19, 5.13, 37.3], [-2.19, 2.41, 37.3], [-6.9, 1.05, 36.41], [-5.17, 3.77, 36.41], [-0.28, 3.77, 35.48], [-4.1, 1.05, 35.48], [-1.24, 1.05, 34.67], [-3.14, 3.77, 34.67], [-6.03, 5.13, 33.68], [-6.03, 2.41, 33.68], [-3.13, 1.05, 32.74], [-1.24, 3.77, 32.74], [-4.11, 3.77, 31.86], [-0.27, 1.05, 31.86], [-5.09, 1.05, 30.98], [-6.98, 3.77, 30.98], [-2.18, 5.14, 30.05], [-2.18, 2.4, 30.04], [-7.0, 1.05, 29.06], [-5.14, 3.77, 29.11], [-0.24, 3.76, 28.17], [-4.13, 1.06, 28.22], [-1.32, 1.07, 27.28], [-3.11, 3.77, 27.49], [-5.98, 5.1, 26.37], [-6.0, 2.41, 26.29], [-3.39, 1.08, 25.3], [-1.31, 3.76, 25.42]], "relaxed_positions_A": [[-1.93, 2.34, 7.58], [-3.85, 1.2, 6.98], [-3.84, 0.0, 9.03], [-1.92, 4.08, 9.11], [-1.92, 2.7, 11.04], [-3.84, 1.34, 11.0], [-3.84, 0.0, 12.94], [-1.92, 4.08, 12.94], [-1.92, 2.72, 14.86], [-3.84, 1.36, 14.86], [-3.84, 0.0, 16.78], [-1.92, 4.08, 16.78], [-1.92, 2.72, 18.7], [-3.84, 1.36, 18.7], [-3.79, 0.06, 20.68], [-1.95, 4.03, 20.69], [-1.83, 2.96, 22.89], [-3.85, 1.42, 22.65], [-5.74, 0.59, 23.96], [-3.89, 3.69, 25.2], [-5.77, 2.34, 7.58], [-0.01, 1.2, 6.98], [-0.0, 0.0, 9.03], [-5.77, 4.08, 9.11], [-5.76, 2.7, 11.04], [-0.0, 1.34, 11.0], [0.0, 0.0, 12.94], [-5.76, 4.08, 12.94], [-5.76, 2.72, 14.86], [0.0, 1.36, 14.86], [0.0, 0.0, 16.78], [-5.76, 4.08, 16.78], [-5.76, 2.72, 18.7], [0.0, 1.36, 18.7], [-0.05, 5.38, 20.58], [-5.74, 4.18, 20.52], [-5.81, 2.83, 22.36], [-7.65, 1.3, 22.47], [-0.56, 0.99, 24.84], [-6.78, 3.81, 24.33], [-4.15, 3.74, 39.12], [-0.22, 1.03, 39.12], [-4.99, 1.03, 38.25], [-7.05, 3.75, 38.25], [-2.18, 5.11, 37.32], [-2.18, 2.39, 37.33], [-6.89, 1.03, 36.43], [-5.16, 3.74, 36.43], [-0.27, 3.74, 35.5], [-4.09, 1.03, 35.5], [-1.23, 1.03, 34.69], [-3.13, 3.74, 34.69], [-6.02, 5.1, 33.7], [-6.02, 2.39, 33.7], [-3.12, 1.03, 32.76], [-1.23, 3.74, 32.76], [-4.1, 3.74, 31.88], [-0.26, 1.03, 31.88], [-5.08, 1.03, 31.0], [-6.97, 3.74, 31.0], [-2.18, 5.13, 30.06], [-2.18, 2.36, 30.09], [-7.01, 1.03, 29.07], [-5.15, 3.75, 29.12], [-0.27, 3.74, 28.21], [-4.12, 1.05, 28.25], [-1.33, 1.03, 27.34], [-3.12, 3.78, 27.5], [-5.99, 5.09, 26.41], [-6.03, 2.39, 26.33], [-3.38, 0.95, 25.36], [-1.29, 3.75, 25.44]], "largest_force_eV_per_A": 0.075}, "notes_on_the_results": {"warnings": ["The joined cell has rearranged, moving an atom of P in GaP by 2.1 Å, and another search could end elsewhere.", "The crystals have begun to react or mix, and the values include that. These atoms have lost at least half of their shortest bonds to their own crystal, and are bonded to the other: 1 P of GaP (from Ga to Nb)."]}, "run_times": ["structure search with the learned potential PET-MAD and D3 (72 atoms): 254 s on 16 vCPUs (AMD EPYC).", "r²SCAN+rVV10 potentials and edges of a bulk crystal in our DFT code (2 atoms): 3 s on 16 vCPUs (AMD EPYC).", "HSE06 band edges of a bulk crystal in our DFT code (2 atoms): 8 s on 16 vCPUs (Intel Xeon).", "r²SCAN+rVV10 relaxation of a slab in our DFT code, 5 runs (32 to 72 atoms): 38 to 261 s each on 16 vCPUs (Intel Xeon).", "r²SCAN+rVV10 single point of a slab in our DFT code, 5 runs (32 to 72 atoms): 31 to 137 s each on 16 vCPUs (Intel Xeon)."]}